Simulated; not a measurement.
{"material": "F-43m ZnSe(110) on F-43m CdTe(110)", "family": "junctions of semiconductors and insulators", "design": {"substrate": "CdTe", "film": "ZnSe", "fit": 1}, "method": "One abrupt interface between two stoichiometric slabs in vacuum, at 0 K, with the film strained to the substrate. Indices are on the axes of each space group's standard setting. Each crystal was relaxed beforehand in r²SCAN+rVV10 in VASP. The learned potential PET-MAD ranked its faces and endings, and with D3 chose the arrangement, and but for magnetic metals and some other magnets set the film's thinning and inner displacements and each slab's far face, which DFT holds as they are. r²SCAN+rVV10 in our DFT code (PAW, 480 eV, dipole correction) relaxed up to 6 Å on each side of the interface, and the same atoms of each slab alone, for up to three pairs of endings. The values are those of the pair with the highest work of separation less the cost of its two cuts, which is the potential's less what the bare slabs gain in DFT. Band edges are those of the unstrained bulk crystals in HSE06, plus any spin–orbit shift from r²SCAN in VASP, lined up by the atoms' potentials in each slab's middle, and followed to the interface along any field there.", "check_against_measurements": {"summary": "The valence offsets were compared with published measurements on 103 pairs, whatever face was measured, and the conduction offsets on 40, many of them derived from measured gaps. They were 0.91 and 0.93 eV off (root mean square). Half of the valence offsets were within 0.38 eV, but 19 missed by over 1 eV, and the worst by 3.9 eV. Sorted afterwards, those with a face that is said to be made neutral by a partly filled plane, or with a warning of a field, did no better than predicting no change, and those with a gap of over 6 eV were about 1.2 eV off. The work and the dipole are unchecked. About a fifth of the library was added after this comparison: most of its magnets, ordered alloys and semimetals, every crystal of over 24 atoms, and those with Pr, Nd or a noble gas.", "properties": {"valence offset": {"bar": "missed, with a mean error in a change of 0.92 eV, against a bar of 0.35 and 1.76 for predicting no change", "least_change_taken_as_resolved": "0.95 eV"}, "conduction offset": {"bar": "missed, with a mean error in a change of 0.70 eV, against a bar of 0.35 and 1.42 for predicting no change", "least_change_taken_as_resolved": "0.95 eV"}}}, "known_limit": "Our DFT code often warns that a k-mesh, which is shifted off Γ, lacks the crystal's symmetry. For 107 bulk crystals with that warning, the HSE06 gaps were within 0.1 eV of VASP's. Its effect on the slabs is untested.", "warnings": ["Nothing tests how far the two crystals would react in time, or whether this interface could be grown. Other faces, endings or oxygen contents can give very different values."], "substrate": {"formula": "CdTe", "space_group": "F-43m", "lattice_lengths_A": [6.527, 6.527, 6.527], "face": "(110)", "cells_in_the_ending": 1, "outer_planes_before_relaxing": "CdTe, CdTe at 2.3 Å", "on_the_relaxed_bare_face": "each element's outermost atom lies at a depth of 0.0 Å for Te and 0.8 Å for Cd", "hse06_gap_eV": 1.29, "r2scan_rvv10_gap_without_spin_orbit_coupling_eV": 1.17, "spin_orbit_coupling_included": true, "bare_ionisation_energy_eV": 5.45, "bare_electron_affinity_eV": 4.16}, "film": {"formula": "ZnSe", "space_group": "F-43m", "lattice_lengths_A": [5.645, 5.645, 5.645], "face": "(110)", "cells_in_the_ending": 1, "outer_planes_before_relaxing": "ZnSe, ZnSe at 2.0 Å", "on_the_relaxed_bare_face": "each element's outermost atom lies at a depth of 0.0 Å for Se and 0.6 Å for Zn", "note": "The lattice lengths are the unstrained crystal's, and the bare levels the strained film's.", "hse06_gap_eV": 2.34, "r2scan_rvv10_gap_without_spin_orbit_coupling_eV": 1.87, "spin_orbit_coupling_included": true, "bare_ionisation_energy_eV": 6.16, "bare_electron_affinity_eV": 3.82}, "fit": "4 cells of ZnSe(110) on 3 of CdTe(110), with [1-10] along [1-1-2], in 90.4 Å² and 140 atoms; the film is strained by +0.1% and +0.1% in the plane and +0.0% along its normal", "values": {"valence_offset_eV": -0.47, "conduction_offset_eV": 0.58, "work_of_separation_J_per_m2": 0.15, "shortest_distance_across_A": 2.74, "interface_dipole_eV": 0.24, "alignment": "straddling (type I), with the lower conduction edge in CdTe and the higher valence edge in CdTe"}, "standard_errors": {}, "definitions": {"valence_offset_eV": "The film's valence edge less the substrate's.", "conduction_offset_eV": "The film's conduction edge less the substrate's.", "work_of_separation_J_per_m2": "The energy to part the interface into two relaxed slabs, with the film still strained.", "shortest_distance_across_A": "The shortest distance between an atom of the substrate and one of the film.", "interface_dipole_eV": "How far joining raises the film's levels against the substrate's, from where a common vacuum level puts them."}, "search": ["the learned potential PET-MAD, with D3's dispersion, relaxed 32 placings, and has a work of separation of 0.18 J/m² for this one", "CdTe ends, before relaxing and in one cell of its face, in CdTe, CdTe at 2.3 Å", "ZnSe ends, before relaxing and in one cell of its face, in ZnSe, ZnSe at 2.0 Å"], "other_endings": [], "bonding": "shortest distance across 2.74 Å (Zn–Te, the film's atom first); contacts within 1.17 times their covalent radii and 0.7 Å of both atoms' shortest: Zn–Te 2.2 per nm² at 2.74–2.77 Å, Se–Cd 2.2 per nm² at 2.85–2.89 Å", "structure": {"cell_A": [[4.615, 6.527, 0.0], [-9.23, 6.527, 0.0], [0.0, 0.0, 56.0]], "symbols": "Cd Te Cd Te Cd Te Cd Te Cd Te Cd Te Cd Te Cd Te Cd Te Cd Te Cd Te Cd Te Cd Te Cd Te Cd Te Cd Te Cd Te Cd Te Cd Te Cd Te Cd Te Cd Te Cd Te Cd Te Cd Te Cd Te Cd Te Cd Te Cd Te Cd Te Zn Se Zn Se Zn Se Zn Se Zn Se Zn Se Zn Se Zn Se Zn Se Zn Se Zn Se Zn Se Zn Se Zn Se Zn Se Zn Se Zn Se Zn Se Zn Se Zn Se Zn Se Zn Se Zn Se Zn Se Zn Se Zn Se Zn Se Zn Se Zn Se Zn Se Zn Se Zn Se Zn Se Zn Se Zn Se Zn Se Zn Se Zn Se Zn Se Zn Se", "substrate_atoms": 60, "positions_from_the_learned_potential_A": [[-2.31, 10.26, 7.95], [-4.62, 11.57, 7.15], [-4.62, 6.46, 9.57], [-2.31, 8.11, 9.69], [-2.31, 9.79, 11.96], [-4.62, 11.42, 11.96], [-4.62, 13.05, 14.26], [-2.31, 8.16, 14.26], [-2.31, 9.79, 16.57], [-4.62, 11.42, 16.57], [-4.62, 6.53, 18.88], [-2.31, 8.16, 18.88], [-2.31, 9.79, 21.19], [-4.62, 11.42, 21.19], [-4.62, 6.53, 23.5], [-2.31, 8.16, 23.5], [-2.52, 9.94, 25.63], [-4.69, 11.7, 25.97], [-4.27, 6.31, 28.08], [-2.46, 8.41, 27.9], [2.3, 3.73, 7.95], [-0.0, 5.04, 7.15], [-4.62, 12.99, 9.57], [-6.93, 8.11, 9.69], [2.31, 3.26, 11.96], [0.0, 4.9, 11.96], [0.0, 6.53, 14.26], [-6.92, 8.16, 14.26], [2.31, 3.26, 16.57], [0.0, 4.9, 16.57], [0.0, 0.0, 18.88], [-6.92, 8.16, 18.88], [-6.92, 9.79, 21.19], [0.0, 4.9, 21.19], [0.0, 0.0, 23.5], [-6.92, 8.16, 23.5], [-6.74, 9.77, 25.84], [0.04, 4.75, 25.76], [0.02, 0.58, 28.17], [-6.54, 8.04, 28.08], [-2.31, 3.73, 7.95], [-4.62, 5.04, 7.15], [-0.0, 6.46, 9.57], [2.3, 8.11, 9.69], [-2.31, 3.26, 11.96], [-4.62, 4.9, 11.96], [-4.62, 6.53, 14.26], [2.31, 8.16, 14.26], [-2.31, 3.26, 16.57], [-4.62, 4.9, 16.57], [0.0, 6.53, 18.88], [2.31, 8.16, 18.88], [-2.31, 3.26, 21.19], [-4.62, 4.9, 21.19], [0.0, 6.53, 23.5], [2.31, 8.16, 23.5], [-2.37, 3.24, 25.84], [-4.66, 4.82, 25.75], [-0.18, 6.99, 27.35], [2.09, 8.3, 28.32], [-3.0, 9.1, 48.22], [-2.77, 11.38, 48.85], [-1.5, 5.59, 46.79], [-1.5, 8.04, 46.69], [-2.67, 8.86, 44.69], [-4.98, 8.05, 44.73], [-1.51, 5.59, 42.72], [-1.51, 8.04, 42.72], [-2.66, 8.86, 40.73], [-4.97, 8.04, 40.73], [-1.51, 5.59, 38.73], [-1.51, 8.04, 38.73], [-2.66, 8.86, 36.74], [-4.97, 8.04, 36.74], [-1.52, 5.58, 34.77], [-1.53, 8.02, 34.79], [-2.65, 8.82, 32.78], [-5.0, 8.11, 32.58], [-1.74, 5.8, 31.28], [-1.34, 8.06, 30.92], [1.61, 5.83, 48.22], [1.85, 8.11, 48.85], [-6.11, 8.85, 46.79], [3.11, 4.78, 46.69], [1.95, 5.6, 44.69], [-0.37, 4.79, 44.73], [-6.12, 8.86, 42.72], [3.11, 4.78, 42.72], [1.95, 5.59, 40.73], [-0.35, 4.78, 40.73], [-6.12, 8.86, 38.73], [3.11, 4.78, 38.73], [1.95, 5.59, 36.74], [-0.35, 4.78, 36.74], [-6.07, 8.85, 34.69], [3.11, 4.78, 34.7], [1.98, 5.58, 32.65], [-0.32, 4.71, 32.82], [-6.39, 8.95, 30.65], [2.98, 4.85, 30.54], [-5.31, 5.83, 48.22], [-5.07, 8.11, 48.85], [0.81, 8.85, 46.79], [-3.81, 4.78, 46.69], [-4.98, 5.6, 44.69], [-2.67, 11.31, 44.73], [0.8, 8.86, 42.72], [-3.81, 4.78, 42.72], [-4.97, 5.59, 40.73], [-2.66, 11.3, 40.73], [0.8, 8.86, 38.73], [-3.81, 4.78, 38.73], [-4.97, 5.59, 36.74], [-2.66, 11.3, 36.74], [0.77, 8.87, 34.75], [-3.84, 4.8, 34.68], [-4.95, 5.67, 32.63], [-2.6, 11.26, 32.8], [0.92, 8.96, 30.72], [-3.84, 4.92, 30.53], [-0.7, 2.57, 48.22], [-0.46, 4.85, 48.85], [-3.81, 12.12, 46.79], [0.8, 1.51, 46.69], [-0.36, 2.34, 44.69], [1.94, 8.05, 44.73], [-3.81, 12.12, 42.72], [0.8, 1.51, 42.72], [-0.35, 2.33, 40.73], [1.95, 8.04, 40.73], [-3.81, 12.12, 38.73], [0.8, 1.51, 38.73], [-0.35, 2.33, 36.74], [1.95, 8.04, 36.74], [-3.81, 12.11, 34.77], [0.86, 1.49, 34.8], [-0.42, 2.27, 32.91], [1.92, 8.04, 32.76], [-4.2, 12.21, 31.35], [0.59, 1.48, 30.89]], "relaxed_positions_A": [[-2.31, 10.26, 7.95], [-4.62, 11.57, 7.15], [-4.62, 6.46, 9.57], [-2.31, 8.11, 9.69], [-2.31, 9.79, 11.96], [-4.62, 11.42, 11.96], [-4.62, 13.05, 14.26], [-2.31, 8.16, 14.26], [-2.31, 9.79, 16.57], [-4.62, 11.42, 16.57], [-4.62, 6.53, 18.88], [-2.31, 8.16, 18.88], [-2.31, 9.79, 21.19], [-4.62, 11.42, 21.19], [-4.62, 6.53, 23.5], [-2.31, 8.16, 23.5], [-2.54, 9.95, 25.62], [-4.7, 11.72, 25.97], [-4.28, 6.28, 28.08], [-2.49, 8.4, 27.86], [2.3, 3.73, 7.95], [-0.0, 5.04, 7.15], [-4.62, 12.99, 9.57], [-6.93, 8.11, 9.69], [2.31, 3.26, 11.96], [0.0, 4.9, 11.96], [0.0, 6.53, 14.26], [-6.92, 8.16, 14.26], [2.31, 3.26, 16.57], [0.0, 4.9, 16.57], [0.0, 0.0, 18.88], [-6.92, 8.16, 18.88], [-6.92, 9.79, 21.19], [0.0, 4.9, 21.19], [0.0, 0.0, 23.5], [-6.92, 8.16, 23.5], [-6.73, 9.78, 25.84], [0.03, 4.76, 25.77], [0.02, 0.59, 28.2], [-6.53, 8.04, 28.07], [-2.31, 3.73, 7.95], [-4.62, 5.04, 7.15], [-0.0, 6.46, 9.57], [2.3, 8.11, 9.69], [-2.31, 3.26, 11.96], [-4.62, 4.9, 11.96], [-4.62, 6.53, 14.26], [2.31, 8.16, 14.26], [-2.31, 3.26, 16.57], [-4.62, 4.9, 16.57], [0.0, 6.53, 18.88], [2.31, 8.16, 18.88], [-2.31, 3.26, 21.19], [-4.62, 4.9, 21.19], [0.0, 6.53, 23.5], [2.31, 8.16, 23.5], [-2.37, 3.23, 25.84], [-4.67, 4.81, 25.73], [-0.2, 7.01, 27.36], [2.09, 8.3, 28.32], [-3.0, 9.09, 48.23], [-2.76, 11.37, 48.86], [-1.49, 5.59, 46.79], [-1.5, 8.04, 46.69], [-2.67, 8.86, 44.7], [-4.98, 8.05, 44.74], [-1.5, 5.59, 42.73], [-1.5, 8.04, 42.73], [-2.66, 8.85, 40.73], [-4.96, 8.04, 40.73], [-1.5, 5.59, 38.74], [-1.5, 8.04, 38.74], [-2.66, 8.85, 36.74], [-4.96, 8.04, 36.74], [-1.52, 5.58, 34.78], [-1.53, 8.02, 34.79], [-2.64, 8.81, 32.77], [-5.0, 8.11, 32.58], [-1.74, 5.79, 31.29], [-1.34, 8.06, 30.92], [1.62, 5.83, 48.23], [1.85, 8.11, 48.86], [-6.11, 8.85, 46.79], [3.11, 4.77, 46.69], [1.95, 5.6, 44.7], [-0.36, 4.78, 44.74], [-6.12, 8.85, 42.73], [3.11, 4.77, 42.73], [1.96, 5.59, 40.73], [-0.35, 4.77, 40.73], [-6.12, 8.85, 38.74], [3.11, 4.77, 38.74], [1.96, 5.59, 36.74], [-0.35, 4.77, 36.74], [-6.06, 8.85, 34.69], [3.11, 4.78, 34.71], [1.98, 5.59, 32.64], [-0.31, 4.7, 32.84], [-6.4, 8.94, 30.65], [2.97, 4.84, 30.54], [-5.31, 5.83, 48.23], [-5.07, 8.11, 48.86], [0.81, 8.85, 46.79], [-3.81, 4.77, 46.69], [-4.97, 5.6, 44.7], [-2.67, 11.31, 44.74], [0.8, 8.85, 42.73], [-3.81, 4.77, 42.73], [-4.96, 5.59, 40.73], [-2.66, 11.3, 40.73], [0.8, 8.85, 38.74], [-3.81, 4.77, 38.74], [-4.96, 5.59, 36.74], [-2.66, 11.3, 36.74], [0.76, 8.87, 34.75], [-3.85, 4.8, 34.68], [-4.95, 5.67, 32.62], [-2.61, 11.26, 32.8], [0.9, 8.96, 30.74], [-3.83, 4.91, 30.53], [-0.69, 2.57, 48.23], [-0.45, 4.85, 48.86], [-3.8, 12.11, 46.79], [0.81, 1.51, 46.69], [-0.36, 2.33, 44.7], [1.94, 8.05, 44.74], [-3.81, 12.12, 42.73], [0.8, 1.51, 42.73], [-0.35, 2.32, 40.73], [1.96, 8.04, 40.73], [-3.81, 12.12, 38.74], [0.8, 1.51, 38.74], [-0.35, 2.32, 36.74], [1.96, 8.04, 36.74], [-3.81, 12.11, 34.78], [0.86, 1.49, 34.81], [-0.42, 2.27, 32.91], [1.92, 8.04, 32.77], [-4.21, 12.2, 31.35], [0.59, 1.47, 30.89]], "largest_force_eV_per_A": 0.03}, "run_times": ["structure search with the learned potential PET-MAD and D3 (140 atoms): 196 s on 16 vCPUs (AMD EPYC).", "r²SCAN+rVV10 potentials and edges of a bulk crystal in our DFT code, 2 runs (2 atoms): 4 to 5 s each on 16 vCPUs (AMD EPYC, Intel Xeon).", "HSE06 band edges of a bulk crystal in our DFT code, 2 runs (2 atoms): 6 to 9 s each on 16 vCPUs (AMD EPYC).", "r²SCAN+rVV10 relaxation of a slab in our DFT code, 3 runs (60 to 140 atoms): 45 to 332 s each on 16 vCPUs (AMD EPYC).", "r²SCAN+rVV10 single point of a slab in our DFT code, 3 runs (60 to 140 atoms): 51 to 272 s each on 16 vCPUs (AMD EPYC)."]}